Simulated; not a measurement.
{"series": "The ideal strength of rock-salt crystals in compression along [1 1 1]", "what_changes": "the crystal", "about": "These values are gathered from the members' own records, and the series may have further members that aren't given here. A pair of members is compared in the methods that have both. The methods disagree on it if two put it in opposite orders, each by more than any stated margin, and it's otherwise too close to tell if one is within that margin. Signs are counted likewise. A percentage is null where the mean size is within the margin. Agreement between methods doesn't show that they're right.", "quantities": [{"quantity": "the peak stress, in GPa", "methods_and_checks": ["The ideal strength is the first peak of the true stress against the engineering strain, along a path that keeps the cell's periodicity and the symmetry that the load leaves. It is an upper bound for a crystal with no defects, and real ones usually fail far below it. Each functional followed its own path in VASP 6.6.1 (a patched build). Values of this sort haven't been checked against measurements."], "members": [{"member": "rock-salt TiN", "r2SCAN": 72.8, "PBEsol": 69.8, "RPBE": 66.1}, {"member": "rock-salt ZrN", "r2SCAN": 55.3, "PBEsol": 53.9, "RPBE": 52.1}, {"member": "rock-salt NbN", "note": "In r²SCAN this structure is unstable, or nearly so, even with no load: its lowest phonon is 10.63i THz at q = (1, 0, 0), and its stiffness's least eigenvalue 65 GPa. So the values are those of a crystal that may distort only as far as its cell and symmetry allow.", "r2SCAN": 36.5, "PBEsol": 37.4, "RPBE": 35.7}], "agreement": {"margin": 0.2, "all methods": {"on_each_member's_sign": {"agree": 3, "disagree": 0}, "on_each_pair's_order": {"agree": 3, "disagree": 0}}, "PBEsol against r2SCAN": {"on_each_member's_sign": {"agree": 3, "disagree": 0}, "on_each_pair's_order": {"agree": 3, "disagree": 0}, "mean_difference": -1.17, "mean_absolute_difference_as_percent_of_the_mean_size": 3.2, "mean_absolute_difference_in_changes_between_members_as_percent_of_their_mean_size": 10.7}, "RPBE against r2SCAN": {"on_each_member's_sign": {"agree": 3, "disagree": 0}, "on_each_pair's_order": {"agree": 3, "disagree": 0}, "mean_difference": -3.57, "mean_absolute_difference_as_percent_of_the_mean_size": 6.5, "mean_absolute_difference_in_changes_between_members_as_percent_of_their_mean_size": 16.3}}}, {"quantity": "the strain at the peak, in per cent", "methods_and_checks": ["The ideal strength is the first peak of the true stress against the engineering strain, along a path that keeps the cell's periodicity and the symmetry that the load leaves. It is an upper bound for a crystal with no defects, and real ones usually fail far below it. Each functional followed its own path in VASP 6.6.1 (a patched build). Values of this sort haven't been checked against measurements."], "members": [{"member": "rock-salt TiN", "r2SCAN": 19.3, "PBEsol": 19.1, "RPBE": 19.3}, {"member": "rock-salt ZrN", "r2SCAN": 20.0, "PBEsol": 20.0, "RPBE": 20.0}, {"member": "rock-salt NbN", "note": "In r²SCAN this structure is unstable, or nearly so, even with no load: its lowest phonon is 10.63i THz at q = (1, 0, 0), and its stiffness's least eigenvalue 65 GPa. So the values are those of a crystal that may distort only as far as its cell and symmetry allow.", "r2SCAN": 17.3, "PBEsol": 18.0, "RPBE": 18.0}], "agreement": {"margin": 2.0, "all methods": {"on_each_member's_sign": {"agree": 3, "disagree": 0}, "on_each_pair's_order": {"agree": 0, "disagree": 0, "too_close_to_tell": 3}}, "PBEsol against r2SCAN": {"on_each_member's_sign": {"agree": 3, "disagree": 0}, "on_each_pair's_order": {"agree": 0, "disagree": 0, "too_close_to_tell": 3}, "mean_difference": 0.167, "mean_absolute_difference_as_percent_of_the_mean_size": 1.6, "mean_absolute_difference_in_changes_between_members_as_percent_of_their_mean_size": null}, "RPBE against r2SCAN": {"on_each_member's_sign": {"agree": 3, "disagree": 0}, "on_each_pair's_order": {"agree": 0, "disagree": 0, "too_close_to_tell": 3}, "mean_difference": 0.233, "mean_absolute_difference_as_percent_of_the_mean_size": 1.2, "mean_absolute_difference_in_changes_between_members_as_percent_of_their_mean_size": null}}}]}